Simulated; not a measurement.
{"material": "F-43m AlSb(110) on R-3m KPrO₂(10-14)", "family": "junctions of semiconductors and insulators", "design": {"substrate": "KPrO2", "film": "AlSb", "fit": 1}, "method": "One abrupt interface between two stoichiometric slabs in vacuum, at 0 K, with the film strained to the substrate. Indices are on the axes of each space group's standard setting. Each crystal was relaxed beforehand in r²SCAN+rVV10 in VASP. The learned potential PET-MAD ranked its faces and endings, and with D3 chose the arrangement, and but for magnetic metals and some other magnets set the film's thinning and inner displacements and each slab's far face, which DFT holds as they are. r²SCAN+rVV10 in our DFT code (PAW, 480 eV, dipole correction) relaxed up to 6 Å on each side of the interface, and the same atoms of each slab alone, for up to three pairs of endings. The values are those of the pair with the highest work of separation less the cost of its two cuts, which is the potential's less what the bare slabs gain in DFT. Band edges are those of the unstrained bulk crystals in HSE06, plus any spin–orbit shift from r²SCAN in VASP, lined up by the atoms' potentials in each slab's middle, and followed to the interface along any field there.", "check_against_measurements": {"summary": "The valence offsets were compared with published measurements on 103 pairs, whatever face was measured, and the conduction offsets on 40, many of them derived from measured gaps. They were 0.91 and 0.93 eV off (root mean square). Half of the valence offsets were within 0.38 eV, but 19 missed by over 1 eV, and the worst by 3.9 eV. Sorted afterwards, those with a face that is said to be made neutral by a partly filled plane, or with a warning of a field, did no better than predicting no change, and those with a gap of over 6 eV were about 1.2 eV off. The work and the dipole are unchecked. About a fifth of the library was added after this comparison: most of its magnets, ordered alloys and semimetals, every crystal of over 24 atoms, and those with Pr, Nd or a noble gas.", "properties": {"valence offset": {"bar": "missed, with a mean error in a change of 0.92 eV, against a bar of 0.35 and 1.76 for predicting no change", "least_change_taken_as_resolved": "0.95 eV"}, "conduction offset": {"bar": "missed, with a mean error in a change of 0.70 eV, against a bar of 0.35 and 1.42 for predicting no change", "least_change_taken_as_resolved": "0.95 eV"}}}, "known_limit": "Our DFT code often warns that a k-mesh, which is shifted off Γ, lacks the crystal's symmetry. For 107 bulk crystals with that warning, the HSE06 gaps were within 0.1 eV of VASP's. Its effect on the slabs is untested.", "warnings": ["The 4f electrons of Pr are held in the core, as for a trivalent atom, by pslibrary's PAW files with an added f projector that was set by agreement with VASP.", "In real KPrO₂, 4f levels can lie inside this gap, which may then be narrower by over 1 eV, with a higher valence edge, and neither code has them.", "Nothing tests how far the two crystals would react in time, or whether this interface could be grown. Other faces, endings or oxygen contents can give very different values."], "substrate": {"formula": "KPrO2", "space_group": "R-3m", "lattice_lengths_A": [3.647, 3.647, 18.618], "face": "(10-14)", "cells_in_the_ending": 1, "outer_planes_before_relaxing": "KPrO, O at 0.4 Å, KPrO at 2.7 Å, O at 3.0 Å", "on_the_relaxed_bare_face": "each element's outermost atom lies at a depth of 0.0 Å for K, 0.1 Å for O and 0.2 Å for Pr", "hse06_gap_eV": 5.02, "r2scan_rvv10_gap_without_spin_orbit_coupling_eV": 4.01, "spin_orbit_coupling_included": true, "bare_ionisation_energy_eV": 4.92, "bare_electron_affinity_eV": -0.1}, "film": {"formula": "AlSb", "space_group": "F-43m", "lattice_lengths_A": [6.165, 6.165, 6.165], "face": "(110)", "cells_in_the_ending": 1, "outer_planes_before_relaxing": "AlSb, AlSb at 2.2 Å", "on_the_relaxed_bare_face": "each element's outermost atom lies at a depth of 0.0 Å for Sb and 0.8 Å for Al", "note": "The lattice lengths are the unstrained crystal's, and the bare levels the strained film's.", "hse06_gap_eV": 1.55, "r2scan_rvv10_gap_without_spin_orbit_coupling_eV": 1.45, "spin_orbit_coupling_included": true, "bare_ionisation_energy_eV": 5.1, "bare_electron_affinity_eV": 3.54}, "fit": "3 cells of AlSb(110) on 3 of KPrO₂(10-14), with [1-1-2] along [20-2-1], in 82.1 Å² and 150 atoms; the film is strained by +2.5% and −0.7% in the plane and −0.3% along its normal", "values": {"valence_offset_eV": 1.87, "conduction_offset_eV": -1.6, "work_of_separation_J_per_m2": 0.71, "shortest_distance_across_A": 1.74, "interface_dipole_eV": 2.04, "alignment": "straddling (type I), with the lower conduction edge in AlSb and the higher valence edge in AlSb"}, "standard_errors": {}, "definitions": {"valence_offset_eV": "The film's valence edge less the substrate's.", "conduction_offset_eV": "The film's conduction edge less the substrate's.", "work_of_separation_J_per_m2": "The energy to part the interface into two relaxed slabs, with the film still strained.", "shortest_distance_across_A": "The shortest distance between an atom of the substrate and one of the film.", "interface_dipole_eV": "How far joining raises the film's levels against the substrate's, from where a common vacuum level puts them."}, "search": ["the learned potential PET-MAD, with D3's dispersion, relaxed 32 placings, and has a work of separation of 0.78 J/m² for this one", "KPrO₂ ends, before relaxing and in one cell of its face, in KPrO, O at 0.4 Å, KPrO at 2.7 Å, O at 3.0 Å", "AlSb ends, before relaxing and in one cell of its face, in AlSb, AlSb at 2.2 Å", "the potential has no spin, and was given La in place of Pr"], "other_endings": [], "bonding": "shortest distance across 1.74 Å (Al–O, the film's atom first); contacts within 1.17 times their covalent radii and 0.7 Å of both atoms' shortest: Al–O 1.2 per nm² at 1.74 Å, Sb–K 3.7 per nm² at 3.41–3.76 Å, Sb–Pr 3.7 per nm² at 3.53–3.75 Å", "structure": {"cell_A": [[0.0, 7.5, 0.0], [-10.941, 0.0, 0.0], [0.0, 0.0, 56.0]], "symbols": "O K Pr O O K Pr O O K Pr O O K Pr O O K Pr O O K Pr O O K Pr O O K Pr O O K Pr O O K Pr O O K Pr O O K Pr O O K Pr O O K Pr O O K Pr O O K Pr O O K Pr O O K Pr O O K Pr O O K Pr O O K Pr O Al Sb Al Sb Al Sb Al Sb Al Sb Al Sb Al Sb Al Sb Al Sb Al Sb Al Sb Al Sb Al Sb Al Sb Al Sb Al Sb Al Sb Al Sb Al Sb Al Sb Al Sb Al Sb Al Sb Al Sb Al Sb Al Sb Al Sb Al Sb Al Sb Al Sb Al Sb Al Sb Al Sb", "substrate_atoms": 84, "positions_from_the_learned_potential_A": [[-5.47, 6.49, 7.63], [-3.64, 4.32, 7.52], [-3.65, 0.46, 7.7], [-5.47, 2.13, 7.89], [-3.65, 0.75, 10.05], [-5.47, 6.09, 10.31], [-5.47, 2.38, 10.26], [-3.65, 3.95, 10.5], [-5.47, 2.56, 12.75], [-3.65, 0.41, 12.94], [-3.65, 4.16, 12.94], [-5.47, 5.75, 13.13], [-3.65, 4.33, 15.37], [-5.47, 2.18, 15.56], [-5.47, 5.93, 15.56], [-3.65, 0.03, 15.74], [-5.47, 6.11, 17.98], [-3.65, 3.95, 18.17], [-3.65, 0.2, 18.17], [-5.47, 1.8, 18.36], [-3.65, 0.38, 20.6], [-5.47, 5.73, 20.79], [-5.48, 2.01, 20.86], [-3.65, 3.61, 21.11], [-5.42, 2.28, 23.15], [-7.44, 7.37, 23.51], [-7.39, 3.59, 23.68], [-5.48, 5.08, 24.62], [-1.83, 6.49, 7.63], [-10.94, 4.32, 7.52], [-0.0, 0.46, 7.7], [-1.82, 2.13, 7.89], [-10.94, 0.75, 10.05], [-1.82, 6.09, 10.31], [-1.83, 2.38, 10.26], [-0.0, 3.95, 10.5], [-1.82, 2.56, 12.75], [-0.0, 0.41, 12.94], [-0.0, 4.16, 12.94], [-1.82, 5.75, 13.13], [-0.0, 4.33, 15.37], [-1.82, 2.18, 15.56], [-1.82, 5.93, 15.56], [-0.0, 0.03, 15.74], [-1.82, 6.11, 17.98], [-0.0, 3.95, 18.17], [-0.0, 0.2, 18.17], [-1.82, 1.8, 18.36], [-0.01, 0.41, 20.57], [-1.81, 5.75, 20.74], [-1.82, 1.98, 20.86], [-10.94, 3.57, 21.04], [-1.83, 2.2, 23.27], [-3.56, 0.08, 23.66], [-3.57, 3.76, 23.53], [-1.88, 5.28, 23.23], [-9.12, 6.49, 7.63], [-7.29, 4.32, 7.52], [-7.3, 0.46, 7.7], [-9.12, 2.13, 7.89], [-7.29, 0.75, 10.05], [-9.12, 6.09, 10.31], [-9.12, 2.38, 10.26], [-7.29, 3.95, 10.5], [-9.12, 2.56, 12.75], [-7.29, 0.41, 12.94], [-7.29, 4.16, 12.94], [-9.12, 5.75, 13.13], [-7.29, 4.33, 15.37], [-9.12, 2.18, 15.56], [-9.12, 5.93, 15.56], [-7.29, 0.03, 15.74], [-9.12, 6.11, 17.98], [-7.29, 3.95, 18.17], [-7.29, 0.2, 18.17], [-9.12, 1.8, 18.36], [-7.28, 0.35, 20.61], [-9.11, 5.72, 20.83], [-9.12, 1.98, 20.85], [-7.28, 3.59, 21.17], [-9.12, 2.12, 23.18], [-0.04, 0.11, 23.9], [-0.01, 3.93, 23.43], [-9.02, 5.23, 23.42], [-8.5, 0.94, 47.69], [-9.62, 3.21, 48.48], [-8.77, 4.26, 46.17], [-6.06, 4.27, 46.05], [-8.75, 0.54, 43.89], [-9.68, 3.06, 43.93], [-8.76, 4.28, 41.74], [-6.05, 4.29, 41.74], [-8.76, 0.53, 39.56], [-9.7, 3.04, 39.57], [-8.76, 4.28, 37.39], [-6.05, 4.29, 37.39], [-8.76, 0.53, 35.22], [-9.7, 3.04, 35.22], [-8.76, 4.28, 33.05], [-6.05, 4.29, 33.05], [-8.75, 0.53, 30.91], [-9.68, 3.03, 30.88], [-8.67, 4.28, 28.74], [-5.99, 4.38, 28.56], [-8.45, 0.85, 27.27], [-9.63, 3.09, 26.54], [-1.21, 3.44, 47.69], [-2.32, 5.71, 48.48], [-1.48, 6.76, 46.17], [-9.71, 6.77, 46.05], [-1.45, 3.04, 43.89], [-2.39, 5.56, 43.93], [-1.47, 6.78, 41.74], [-9.7, 6.79, 41.74], [-1.47, 3.03, 39.56], [-2.41, 5.54, 39.57], [-1.47, 6.78, 37.39], [-9.7, 6.79, 37.39], [-1.47, 3.03, 35.22], [-2.41, 5.54, 35.22], [-1.47, 6.78, 33.05], [-9.7, 6.79, 33.05], [-1.45, 3.03, 30.91], [-2.42, 5.51, 30.91], [-1.54, 6.72, 28.72], [-9.76, 6.71, 28.79], [-1.23, 3.43, 27.21], [-2.28, 5.68, 26.39], [-4.86, 5.94, 47.69], [-5.97, 0.71, 48.48], [-5.12, 1.76, 46.17], [-2.42, 1.77, 46.05], [-5.1, 5.54, 43.89], [-6.03, 0.56, 43.93], [-5.11, 1.78, 41.74], [-2.41, 1.79, 41.74], [-5.11, 5.53, 39.56], [-6.05, 0.54, 39.57], [-5.11, 1.78, 37.39], [-2.41, 1.79, 37.39], [-5.11, 5.53, 35.22], [-6.05, 0.54, 35.22], [-5.11, 1.78, 33.05], [-2.41, 1.79, 33.05], [-5.13, 5.53, 30.83], [-6.05, 0.56, 30.87], [-5.16, 1.84, 28.7], [-2.45, 1.73, 28.77], [-5.14, 5.64, 26.25], [-5.98, 0.75, 26.42]], "relaxed_positions_A": [[-5.47, 6.49, 7.63], [-3.64, 4.32, 7.52], [-3.65, 0.46, 7.7], [-5.47, 2.13, 7.89], [-3.65, 0.75, 10.05], [-5.47, 6.09, 10.31], [-5.47, 2.38, 10.26], [-3.65, 3.95, 10.5], [-5.47, 2.56, 12.75], [-3.65, 0.41, 12.94], [-3.65, 4.16, 12.94], [-5.47, 5.75, 13.13], [-3.65, 4.33, 15.37], [-5.47, 2.18, 15.56], [-5.47, 5.93, 15.56], [-3.65, 0.03, 15.74], [-5.47, 6.11, 17.98], [-3.65, 3.95, 18.17], [-3.65, 0.2, 18.17], [-5.47, 1.8, 18.36], [-3.65, 0.36, 20.6], [-5.47, 5.72, 20.73], [-5.48, 1.96, 20.83], [-3.66, 3.59, 21.06], [-5.43, 2.17, 23.12], [-7.43, 7.38, 23.44], [-7.38, 3.58, 23.54], [-5.46, 4.99, 24.59], [-1.83, 6.49, 7.63], [-10.94, 4.32, 7.52], [-0.0, 0.46, 7.7], [-1.82, 2.13, 7.89], [-10.94, 0.75, 10.05], [-1.82, 6.09, 10.31], [-1.83, 2.38, 10.26], [-0.0, 3.95, 10.5], [-1.82, 2.56, 12.75], [0.0, 0.41, 12.94], [0.0, 4.16, 12.94], [-1.82, 5.75, 13.13], [0.0, 4.33, 15.37], [-1.82, 2.18, 15.56], [-1.82, 5.93, 15.56], [0.0, 0.03, 15.74], [-1.82, 6.11, 17.98], [0.0, 3.95, 18.17], [0.0, 0.2, 18.17], [-1.82, 1.8, 18.36], [-0.01, 0.39, 20.58], [-1.82, 5.71, 20.71], [-1.82, 1.93, 20.82], [-10.93, 3.55, 21.0], [-1.84, 2.17, 23.24], [-3.55, 0.05, 23.61], [-3.57, 3.71, 23.41], [-1.86, 5.28, 23.19], [-9.12, 6.49, 7.63], [-7.29, 4.32, 7.52], [-7.3, 0.46, 7.7], [-9.12, 2.13, 7.89], [-7.29, 0.75, 10.05], [-9.12, 6.09, 10.31], [-9.12, 2.38, 10.26], [-7.29, 3.95, 10.5], [-9.12, 2.56, 12.75], [-7.29, 0.41, 12.94], [-7.29, 4.16, 12.94], [-9.12, 5.75, 13.13], [-7.29, 4.33, 15.37], [-9.12, 2.18, 15.56], [-9.12, 5.93, 15.56], [-7.29, 0.03, 15.74], [-9.12, 6.11, 17.98], [-7.29, 3.95, 18.17], [-7.29, 0.2, 18.17], [-9.12, 1.8, 18.36], [-7.28, 0.34, 20.6], [-9.11, 5.7, 20.77], [-9.12, 1.94, 20.82], [-7.28, 3.58, 21.15], [-9.12, 2.08, 23.16], [-0.04, 0.04, 23.75], [0.01, 3.89, 23.33], [-9.03, 5.23, 23.34], [-8.51, 0.89, 47.69], [-9.63, 3.15, 48.48], [-8.78, 4.21, 46.17], [-6.07, 4.22, 46.05], [-8.76, 0.49, 43.89], [-9.69, 3.0, 43.93], [-8.77, 4.23, 41.74], [-6.06, 4.23, 41.74], [-8.77, 0.48, 39.56], [-9.71, 2.98, 39.57], [-8.77, 4.23, 37.39], [-6.06, 4.23, 37.39], [-8.77, 0.48, 35.22], [-9.71, 2.98, 35.22], [-8.77, 4.23, 33.05], [-6.06, 4.23, 33.05], [-8.76, 0.49, 30.91], [-9.7, 2.99, 30.88], [-8.69, 4.22, 28.72], [-6.01, 4.3, 28.54], [-8.48, 0.79, 27.18], [-9.63, 3.06, 26.49], [-1.22, 3.39, 47.69], [-2.33, 5.65, 48.48], [-1.49, 6.71, 46.17], [-9.72, 6.72, 46.05], [-1.46, 2.99, 43.89], [-2.4, 5.5, 43.93], [-1.48, 6.73, 41.74], [-9.71, 6.73, 41.74], [-1.48, 2.98, 39.56], [-2.42, 5.48, 39.57], [-1.48, 6.73, 37.39], [-9.71, 6.73, 37.39], [-1.48, 2.98, 35.22], [-2.42, 5.48, 35.22], [-1.48, 6.73, 33.05], [-9.71, 6.73, 33.05], [-1.47, 2.98, 30.89], [-2.45, 5.47, 30.91], [-1.54, 6.66, 28.71], [-9.77, 6.67, 28.78], [-1.26, 3.35, 27.13], [-2.31, 5.63, 26.38], [-4.87, 5.89, 47.69], [-5.98, 0.65, 48.48], [-5.13, 1.71, 46.17], [-2.43, 1.72, 46.05], [-5.11, 5.49, 43.89], [-6.04, 0.5, 43.93], [-5.12, 1.73, 41.74], [-2.42, 1.73, 41.74], [-5.12, 5.48, 39.56], [-6.06, 0.48, 39.57], [-5.12, 1.73, 37.39], [-2.42, 1.73, 37.39], [-5.12, 5.48, 35.22], [-6.06, 0.48, 35.22], [-5.12, 1.73, 33.05], [-2.42, 1.73, 33.05], [-5.15, 5.46, 30.82], [-6.06, 0.49, 30.88], [-5.19, 1.76, 28.69], [-2.47, 1.67, 28.74], [-5.13, 5.54, 26.21], [-5.97, 0.64, 26.42]], "largest_force_eV_per_A": 0.06}, "run_times": ["structure search with the learned potential PET-MAD and D3 (150 atoms): 160 s on 16 vCPUs (AMD EPYC).", "r²SCAN+rVV10 potentials and edges of a bulk crystal in our DFT code, 2 runs (2 to 4 atoms): 7 to 8 s each on 16 vCPUs (AMD EPYC).", "HSE06 band edges of a bulk crystal in our DFT code (4 atoms): 38 s on 16 vCPUs (AMD EPYC).", "HSE06 band edges of a bulk crystal in our DFT code (2 atoms): 15 s on 16 vCPUs (AMD EPYC).", "r²SCAN+rVV10 relaxation of a slab in our DFT code, 3 runs (66 to 150 atoms): 63 to 861 s each on 16 vCPUs (Intel Xeon).", "r²SCAN+rVV10 single point of a slab in our DFT code, 3 runs (66 to 150 atoms): 57 to 485 s each on 16 vCPUs (Intel Xeon)."]}